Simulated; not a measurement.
{"material": "Fm-3m NdTe(100) on Pnma CuSbS₂(001)", "family": "metals on semiconductors and insulators", "design": {"substrate": "CuSbS2", "film": "NdTe", "fit": 1}, "method": "One abrupt interface between two stoichiometric slabs in vacuum, at 0 K, with the film strained to the substrate. Indices are on the axes of each space group's standard setting. Each crystal was relaxed beforehand in r²SCAN+rVV10 in VASP. The learned potential PET-MAD ranked its faces and endings, and with D3 chose the arrangement, and but for magnetic metals and some other magnets set the film's thinning and inner displacements and each slab's far face, which DFT holds as they are. r²SCAN+rVV10 in our DFT code (PAW, 480 eV, dipole correction) relaxed up to 6 Å on each side of the interface, and the same atoms of each slab alone, for up to three pairs of endings. The values are those of the pair with the highest work of separation less the cost of its two cuts, which is the potential's less what the bare slabs gain in DFT. Band edges are those of the unstrained bulk crystals in HSE06, plus any spin–orbit shift from r²SCAN in VASP, lined up by the atoms' potentials in each slab's middle, and followed to the interface along any field there.", "check_against_measurements": {"summary": "The barriers were compared with published measurements on 249 pairs, whatever face was measured and with a pair's two barriers related by its measured gap, and were 0.45 eV off for electrons and 0.53 for holes (root mean square), with the largest misses on wide gaps. Their differences between two substrates under one metal beat predicting none, though for electrons only narrowly without the gaps of over 5 eV, but those between two metals on one substrate didn't: they were 0.44 eV off against 0.38, though 70% of those measured at 0.2 eV or more had the right sign. The works were compared with those of 62 pairs, mostly from liquid drops on ceramics or glass and then raised by 28% (the median by which the solid metals' calculated surface energies exceed their liquids' measured surface tensions), and were 0.76 J/m² too high on average, most of all on nitrides, SiC and diamond, and their differences were worse than predicting none (1.04 against 0.54 J/m²). The dipole is unchecked. Where two metals' barriers were calculated to differ by 0.65 eV or more, the measured difference was typically a third of that, so a ranking of metals is the calculation's, and may not hold in real contacts. The 25 electron barriers that were calculated at 0.6 eV or less, with 1.5 eV or more for holes, were 0.5 eV too low on average. About a fifth of the library was added after this comparison: most of its magnets, ordered alloys and semimetals, every crystal of over 24 atoms, and those with Pr, Nd or a noble gas. Eleven electron barriers with those metals, seven of them Cr's, were then 0.77 eV off, or 0.43 without Cr on BN, which was 2.2 eV too low. Three more were stopped unfinished.", "properties": {"electron barrier": {"bar": "missed, with an error in a change of substrate of 0.63 eV, against a bar of 0.40 and 1.31 for predicting no change", "least_change_taken_as_resolved": "0.65 eV"}, "hole barrier": {"bar": "missed, with an error in a change of substrate of 0.80 eV, against a bar of 0.40 and 1.71 for predicting no change", "least_change_taken_as_resolved": "0.8 eV"}}, "failed": {"a barrier's change between two metals on one substrate": "an error of 0.44 eV, against a bar of 0.40 and 0.38 for predicting no change", "work of separation": "an error in a change of 1.04 J/m², against a bar of 0.45 and 0.54 for predicting no change"}}, "known_limit": "Against measurements of liquid metals on crystals with a gap, this method's works of separation did worse than predicting no change. They are those of ideal, clean faces, and can be many times the measured ones, above all on diamond, SiC and nitrides.", "warnings": ["The 4f electrons of Nd are held in the core, as for a trivalent atom, by pslibrary's PAW files with an added f projector that was set by agreement with VASP.", "Nothing tests how far the two crystals would react in time, or whether this interface could be grown. Other faces, endings or oxygen contents can give very different values."], "caution": "Some of these results are doubtful; see the notes after them.", "substrate": {"formula": "CuSbS2", "space_group": "Pnma", "lattice_lengths_A": [6.042, 3.769, 14.415], "face": "(001)", "cells_in_the_ending": 1, "outer_planes_before_relaxing": "CuS, S at 1.2 Å, Sb at 1.7 Å", "on_the_relaxed_bare_face": "each element's outermost atom lies at a depth of 0.0 Å for S, 0.6 Å for Cu and 1.6 Å for Sb", "hse06_gap_eV": 1.64, "r2scan_rvv10_gap_without_spin_orbit_coupling_eV": 1.0, "spin_orbit_coupling_included": true, "bare_ionisation_energy_eV": 5.86, "bare_electron_affinity_eV": 4.22}, "film": {"formula": "NdTe", "space_group": "Fm-3m", "lattice_lengths_A": [6.339, 6.339, 6.339], "face": "(100)", "cells_in_the_ending": 1, "outer_planes_before_relaxing": "NdTe, NdTe at 3.2 Å", "on_the_relaxed_bare_face": "each element's outermost atom lies at a depth of 0.0 Å for Te and 0.7 Å for Nd", "note": "The lattice lengths are the unstrained crystal's, and the bare levels the strained film's.", "bare_work_function_eV": 3.36}, "fit": "6 cells of NdTe(100) on 5 of CuSbS₂(001), with [001] along [100], in 113.9 Å² and 208 atoms; the film is strained by −0.9% and −4.7% in the plane and +0.6% along its normal", "values": {"electron_barrier_eV": 0.82, "hole_barrier_eV": 0.82, "work_of_separation_J_per_m2": 1.5, "shortest_distance_across_A": 2.71, "interface_dipole_eV": -1.68}, "standard_errors": {}, "definitions": {"electron_barrier_eV": "The substrate's conduction edge less the Fermi level.", "hole_barrier_eV": "The Fermi level less the substrate's valence edge.", "work_of_separation_J_per_m2": "The energy to part the interface into two relaxed slabs, with the film still strained.", "shortest_distance_across_A": "The shortest distance between an atom of the substrate and one of the film.", "interface_dipole_eV": "How far joining raises the film's levels against the substrate's, from where a common vacuum level puts them."}, "search": ["the learned potential PET-MAD, with D3's dispersion, relaxed 32 placings of 2 pairs of endings, and has a work of separation of 1.70 J/m² for this one", "CuSbS₂ ends, before relaxing and in one cell of its face, in CuS, S at 1.2 Å, Sb at 1.7 Å", "NdTe ends, before relaxing and in one cell of its face, in NdTe, NdTe at 3.2 Å", "the potential has no spin, and was given La in place of Nd"], "other_endings": ["in the same DFT with CuSbS₂ ending in Sb, S at 0.5 Å, CuS at 1.6 Å, which ranks 0.53 J/m² behind: electron barrier 0.42 eV, hole barrier 1.21 eV, dipole −0.53 eV and work of separation 0.97 J/m², with a bare ionisation energy of 5.10 eV for CuSbS₂ and Nd–S nearest across (its joined cell's furthest atom, of Nd, moved 1.95 Å; less sure, for a rearranged joined cell)"], "bonding": "shortest distance across 2.71 Å (Nd–S, the film's atom first); contacts within 1.17 times their covalent radii and 0.7 Å of both atoms' shortest: Nd–S 14.1 per nm² at 2.71–2.93 Å, Nd–Cu 2.6 per nm² at 3.07–3.11 Å", "structure": {"cell_A": [[0.0, 6.042, 0.0], [-18.844, 0.0, 0.0], [0.0, 0.0, 53.76]], "symbols": "S Cu S Sb Sb S Cu S S Cu S Sb Sb S Cu S S Cu S Sb Sb S Cu S S Cu S Sb Sb S Cu S S Cu S Sb Sb S Cu S S Cu S Sb Sb S Cu S S Cu S Sb Sb S Cu S S Cu S Sb Sb S Cu S S Cu S Sb Sb S Cu S S Cu S Sb Sb S Cu S S Cu S Sb Sb S Cu S S Cu S Sb Sb S Cu S S Cu S Sb Sb S Cu S S Cu S Sb Sb S Cu S S Cu S Sb Sb S Cu S S Cu S Sb Sb S Cu S S Cu S Sb Sb S Cu S S Cu S Sb Sb S Cu S S Cu S Sb Sb S Cu S S Cu S Sb Sb S Cu S Nd Te Nd Te Nd Te Nd Te Nd Te Nd Te Nd Te Nd Te Nd Te Nd Te Nd Te Nd Te Nd Te Nd Te Nd Te Nd Te Nd Te Nd Te Nd Te Nd Te Nd Te Nd Te Nd Te Nd Te", "substrate_atoms": 160, "positions_from_the_learned_potential_A": [[-14.13, 2.34, 6.67], [-14.13, 4.45, 7.34], [-12.25, 5.47, 7.76], [-12.25, 1.81, 8.31], [-14.14, 4.44, 10.3], [-14.13, 0.79, 10.76], [-12.25, 1.51, 11.82], [-12.25, 3.78, 11.91], [-12.25, 0.76, 13.97], [-12.25, 4.53, 14.06], [-14.13, 3.77, 15.14], [-14.13, 1.37, 15.63], [-12.25, 4.67, 17.46], [-12.25, 2.27, 17.95], [-14.13, 1.52, 19.03], [-14.13, 5.28, 19.12], [-14.13, 2.26, 21.18], [-14.13, 4.54, 21.27], [-12.25, 5.29, 22.35], [-12.25, 1.65, 22.84], [-14.13, 4.39, 24.67], [-14.13, 0.75, 25.15], [-12.25, 1.51, 26.24], [-12.25, 3.78, 26.32], [-12.25, 0.76, 28.39], [-12.25, 4.53, 28.48], [-14.17, 3.77, 29.51], [-14.05, 1.37, 29.88], [-11.71, 4.95, 31.0], [-12.19, 2.8, 32.68], [-14.02, 1.59, 32.54], [-14.32, 5.62, 33.5], [-10.37, 2.34, 6.67], [-10.36, 4.45, 7.34], [-8.48, 5.47, 7.76], [-8.48, 1.81, 8.31], [-10.37, 4.44, 10.3], [-10.36, 0.79, 10.76], [-8.48, 1.51, 11.82], [-8.48, 3.78, 11.91], [-8.48, 0.76, 13.97], [-8.48, 4.53, 14.06], [-10.36, 3.77, 15.14], [-10.36, 1.37, 15.63], [-8.48, 4.67, 17.46], [-8.48, 2.27, 17.95], [-10.36, 1.52, 19.03], [-10.36, 5.28, 19.12], [-10.36, 2.26, 21.18], [-10.36, 4.54, 21.27], [-8.48, 5.29, 22.35], [-8.48, 1.65, 22.84], [-10.36, 4.39, 24.67], [-10.36, 0.75, 25.15], [-8.48, 1.51, 26.24], [-8.48, 3.78, 26.32], [-8.48, 0.76, 28.39], [-8.48, 4.53, 28.48], [-10.38, 3.55, 29.43], [-9.54, 0.92, 30.8], [-8.39, 4.35, 31.55], [-8.58, 2.42, 34.22], [-10.44, 1.64, 33.26], [-10.58, 5.54, 33.95], [-6.6, 2.34, 6.67], [-6.59, 4.45, 7.34], [-4.71, 5.47, 7.76], [-4.71, 1.81, 8.31], [-6.6, 4.44, 10.3], [-6.6, 0.79, 10.76], [-4.71, 1.51, 11.82], [-4.71, 3.78, 11.91], [-4.71, 0.76, 13.97], [-4.71, 4.53, 14.06], [-6.6, 3.77, 15.14], [-6.6, 1.37, 15.63], [-4.71, 4.67, 17.46], [-4.71, 2.27, 17.95], [-6.6, 1.52, 19.03], [-6.6, 5.28, 19.12], [-6.6, 2.26, 21.18], [-6.6, 4.54, 21.27], [-4.71, 5.29, 22.35], [-4.71, 1.65, 22.84], [-6.6, 4.39, 24.67], [-6.6, 0.75, 25.15], [-4.71, 1.51, 26.24], [-4.71, 3.78, 26.32], [-4.71, 0.76, 28.39], [-4.71, 4.53, 28.48], [-6.6, 3.85, 29.58], [-6.57, 1.36, 30.0], [-4.43, 4.62, 31.92], [-4.84, 2.37, 34.25], [-6.74, 1.25, 33.9], [-6.61, 5.26, 33.21], [-2.83, 2.34, 6.67], [-2.82, 4.45, 7.34], [-0.94, 5.47, 7.76], [-0.94, 1.81, 8.31], [-2.83, 4.44, 10.3], [-2.83, 0.79, 10.76], [-0.94, 1.51, 11.82], [-0.94, 3.78, 11.91], [-0.94, 0.76, 13.97], [-0.94, 4.53, 14.06], [-2.83, 3.77, 15.14], [-2.83, 1.37, 15.63], [-0.94, 4.67, 17.46], [-0.94, 2.27, 17.95], [-2.83, 1.52, 19.03], [-2.83, 5.28, 19.12], [-2.83, 2.26, 21.18], [-2.83, 4.54, 21.27], [-0.94, 5.29, 22.35], [-0.94, 1.65, 22.84], [-2.83, 4.39, 24.67], [-2.83, 0.75, 25.15], [-0.94, 1.51, 26.24], [-0.94, 3.78, 26.32], [-0.94, 0.76, 28.39], [-0.94, 4.53, 28.48], [-2.83, 3.58, 29.33], [-3.56, 1.12, 30.74], [-1.55, 4.94, 30.98], [-1.1, 2.78, 32.75], [-2.9, 1.7, 33.33], [-2.9, 5.53, 33.93], [-17.9, 2.34, 6.67], [-17.9, 4.45, 7.34], [-16.02, 5.47, 7.76], [-16.02, 1.81, 8.31], [-17.9, 4.44, 10.3], [-17.9, 0.79, 10.76], [-16.02, 1.51, 11.82], [-16.02, 3.78, 11.91], [-16.02, 0.76, 13.97], [-16.02, 4.53, 14.06], [-17.9, 3.77, 15.14], [-17.9, 1.37, 15.63], [-16.02, 4.67, 17.46], [-16.02, 2.27, 17.95], [-17.9, 1.52, 19.03], [-17.9, 5.28, 19.12], [-17.9, 2.26, 21.18], [-17.9, 4.54, 21.27], [-16.02, 5.29, 22.35], [-16.02, 1.65, 22.84], [-17.9, 4.39, 24.67], [-17.9, 0.75, 25.15], [-16.02, 1.51, 26.24], [-16.02, 3.78, 26.32], [-16.02, 0.76, 28.39], [-16.02, 4.53, 28.48], [-17.86, 3.76, 29.51], [-17.99, 1.36, 29.88], [-16.1, 4.8, 31.88], [-16.06, 2.55, 32.86], [-18.1, 1.59, 32.57], [-17.89, 5.6, 33.5], [-0.43, 0.9, 46.51], [-0.43, 3.92, 47.09], [-0.42, 3.92, 43.67], [-0.42, 0.89, 43.4], [-0.41, 0.91, 40.0], [-0.38, 3.93, 40.35], [-0.7, 4.03, 35.2], [-0.39, 1.01, 36.74], [-6.71, 0.9, 46.51], [-6.71, 3.92, 47.09], [-6.71, 3.92, 43.67], [-6.7, 0.89, 43.4], [-6.71, 0.88, 40.27], [-6.7, 3.9, 40.33], [-6.72, 3.8, 35.66], [-6.72, 0.77, 37.14], [-3.57, 3.92, 46.51], [-3.57, 0.9, 47.09], [-3.56, 0.89, 43.67], [-3.56, 3.92, 43.4], [-3.55, 3.91, 40.27], [-3.54, 0.89, 40.23], [-3.65, 0.89, 36.28], [-3.48, 3.92, 37.17], [-12.99, 0.9, 46.51], [-12.99, 3.92, 47.09], [-12.99, 3.92, 43.67], [-12.99, 0.89, 43.4], [-13.0, 0.92, 40.01], [-13.03, 3.94, 40.36], [-12.65, 4.05, 35.14], [-13.05, 1.02, 36.77], [-9.85, 3.92, 46.51], [-9.85, 0.9, 47.09], [-9.85, 0.89, 43.67], [-9.85, 3.92, 43.4], [-9.86, 3.9, 40.26], [-9.86, 0.89, 40.26], [-9.8, 0.87, 36.21], [-9.92, 3.91, 37.17], [-16.13, 3.92, 46.51], [-16.13, 0.9, 47.09], [-16.13, 0.89, 43.67], [-16.13, 3.92, 43.4], [-16.13, 3.94, 39.84], [-16.12, 0.92, 40.34], [-16.11, 0.89, 35.32], [-16.18, 3.93, 36.66]], "relaxed_positions_A": [[-14.13, 2.34, 6.67], [-14.13, 4.45, 7.34], [-12.25, 5.47, 7.76], [-12.25, 1.81, 8.31], [-14.14, 4.44, 10.3], [-14.13, 0.79, 10.76], [-12.25, 1.51, 11.82], [-12.25, 3.78, 11.91], [-12.25, 0.76, 13.97], [-12.25, 4.53, 14.06], [-14.13, 3.77, 15.14], [-14.13, 1.37, 15.63], [-12.25, 4.67, 17.46], [-12.25, 2.27, 17.95], [-14.13, 1.52, 19.03], [-14.13, 5.28, 19.12], [-14.13, 2.26, 21.18], [-14.13, 4.54, 21.27], [-12.25, 5.29, 22.35], [-12.25, 1.65, 22.84], [-14.13, 4.39, 24.67], [-14.13, 0.75, 25.15], [-12.25, 1.51, 26.24], [-12.25, 3.78, 26.32], [-12.25, 0.76, 28.39], [-12.25, 4.53, 28.48], [-14.19, 3.79, 29.55], [-14.04, 1.39, 29.87], [-11.6, 5.01, 30.96], [-12.03, 2.81, 32.72], [-13.81, 1.54, 32.53], [-14.1, 5.64, 33.61], [-10.37, 2.34, 6.67], [-10.36, 4.45, 7.34], [-8.48, 5.47, 7.76], [-8.48, 1.81, 8.31], [-10.37, 4.44, 10.3], [-10.36, 0.79, 10.76], [-8.48, 1.51, 11.82], [-8.48, 3.78, 11.91], [-8.48, 0.76, 13.97], [-8.48, 4.53, 14.06], [-10.36, 3.77, 15.14], [-10.36, 1.37, 15.63], [-8.48, 4.67, 17.46], [-8.48, 2.27, 17.95], [-10.36, 1.52, 19.03], [-10.36, 5.28, 19.12], [-10.36, 2.26, 21.18], [-10.36, 4.54, 21.27], [-8.48, 5.29, 22.35], [-8.48, 1.65, 22.84], [-10.36, 4.39, 24.67], [-10.36, 0.75, 25.15], [-8.48, 1.51, 26.24], [-8.48, 3.78, 26.32], [-8.48, 0.76, 28.39], [-8.48, 4.53, 28.48], [-10.37, 3.56, 29.43], [-9.42, 0.9, 30.79], [-8.24, 4.38, 31.72], [-8.3, 2.32, 34.15], [-10.27, 1.66, 33.25], [-10.29, 5.52, 33.86], [-6.6, 2.34, 6.67], [-6.59, 4.45, 7.34], [-4.71, 5.47, 7.76], [-4.71, 1.81, 8.31], [-6.6, 4.44, 10.3], [-6.6, 0.79, 10.76], [-4.71, 1.51, 11.82], [-4.71, 3.78, 11.91], [-4.71, 0.76, 13.97], [-4.71, 4.53, 14.06], [-6.6, 3.77, 15.14], [-6.6, 1.37, 15.63], [-4.71, 4.67, 17.46], [-4.71, 2.27, 17.95], [-6.6, 1.52, 19.03], [-6.6, 5.28, 19.12], [-6.6, 2.26, 21.18], [-6.6, 4.54, 21.27], [-4.71, 5.29, 22.35], [-4.71, 1.65, 22.84], [-6.6, 4.39, 24.67], [-6.6, 0.75, 25.15], [-4.71, 1.51, 26.24], [-4.71, 3.78, 26.32], [-4.71, 0.76, 28.39], [-4.71, 4.53, 28.48], [-6.65, 3.84, 29.59], [-6.44, 1.39, 30.07], [-3.93, 4.43, 31.29], [-4.57, 2.29, 34.14], [-6.45, 1.17, 33.8], [-6.36, 5.14, 33.13], [-2.83, 2.34, 6.67], [-2.82, 4.45, 7.34], [-0.94, 5.47, 7.76], [-0.94, 1.81, 8.31], [-2.83, 4.44, 10.3], [-2.83, 0.79, 10.76], [-0.94, 1.51, 11.82], [-0.94, 3.78, 11.91], [-0.94, 0.76, 13.97], [-0.94, 4.53, 14.06], [-2.83, 3.77, 15.14], [-2.83, 1.37, 15.63], [-0.94, 4.67, 17.46], [-0.94, 2.27, 17.95], [-2.83, 1.52, 19.03], [-2.83, 5.28, 19.12], [-2.83, 2.26, 21.18], [-2.83, 4.54, 21.27], [-0.94, 5.29, 22.35], [-0.94, 1.65, 22.84], [-2.83, 4.39, 24.67], [-2.83, 0.75, 25.15], [-0.94, 1.51, 26.24], [-0.94, 3.78, 26.32], [-0.94, 0.76, 28.39], [-0.94, 4.53, 28.48], [-2.84, 3.54, 29.19], [-3.46, 1.33, 30.71], [-1.23, 5.0, 31.84], [-0.67, 2.82, 33.12], [-2.58, 1.75, 33.27], [-2.29, 5.6, 34.08], [-17.9, 2.34, 6.67], [-17.9, 4.45, 7.34], [-16.02, 5.47, 7.76], [-16.02, 1.81, 8.31], [-17.9, 4.44, 10.3], [-17.9, 0.79, 10.76], [-16.02, 1.51, 11.82], [-16.02, 3.78, 11.91], [-16.02, 0.76, 13.97], [-16.02, 4.53, 14.06], [-17.9, 3.77, 15.14], [-17.9, 1.37, 15.63], [-16.02, 4.67, 17.46], [-16.02, 2.27, 17.95], [-17.9, 1.52, 19.03], [-17.9, 5.28, 19.12], [-17.9, 2.26, 21.18], [-17.9, 4.54, 21.27], [-16.02, 5.29, 22.35], [-16.02, 1.65, 22.84], [-17.9, 4.39, 24.67], [-17.9, 0.75, 25.15], [-16.02, 1.51, 26.24], [-16.02, 3.78, 26.32], [-16.02, 0.76, 28.39], [-16.02, 4.53, 28.48], [-17.9, 3.83, 29.59], [-18.0, 1.42, 29.87], [-15.88, 4.78, 32.05], [-15.82, 2.52, 32.94], [-17.81, 1.51, 32.55], [-17.57, 5.65, 33.75], [-0.26, 0.94, 46.3], [-0.26, 3.96, 46.88], [-0.26, 3.96, 43.46], [-0.26, 0.93, 43.19], [-0.25, 0.96, 40.01], [-0.25, 3.98, 40.15], [-0.34, 4.16, 35.55], [-0.11, 1.13, 36.86], [-6.55, 0.94, 46.3], [-6.55, 3.96, 46.88], [-6.54, 3.96, 43.46], [-6.54, 0.93, 43.19], [-6.54, 0.9, 40.1], [-6.55, 3.92, 40.16], [-6.44, 3.75, 35.51], [-6.45, 0.71, 37.03], [-3.41, 3.96, 46.3], [-3.4, 0.94, 46.88], [-3.4, 0.93, 43.46], [-3.4, 3.96, 43.19], [-3.4, 3.95, 40.13], [-3.39, 0.93, 40.09], [-3.35, 0.98, 36.19], [-3.29, 3.99, 37.08], [-12.83, 0.94, 46.3], [-12.83, 3.96, 46.88], [-12.82, 3.96, 43.46], [-12.82, 0.93, 43.19], [-12.83, 0.95, 39.91], [-12.84, 3.97, 40.15], [-12.33, 4.07, 35.12], [-12.74, 1.07, 36.72], [-9.69, 3.96, 46.3], [-9.69, 0.94, 46.88], [-9.68, 0.93, 43.46], [-9.68, 3.96, 43.19], [-9.7, 3.94, 40.11], [-9.69, 0.92, 40.09], [-9.51, 0.87, 36.12], [-9.63, 3.91, 37.06], [-15.97, 3.96, 46.3], [-15.97, 0.94, 46.88], [-15.96, 0.93, 43.46], [-15.96, 3.96, 43.19], [-15.97, 3.96, 39.88], [-15.96, 0.94, 40.13], [-15.81, 0.97, 35.43], [-15.92, 3.98, 36.74]], "largest_force_eV_per_A": 0.059}, "notes_on_the_results": {"warnings": ["The joined cell has rearranged, moving an atom of S in CuSbS₂ by 1.8 Å and an atom of Nd in NdTe by 1.8 Å, and another search could end elsewhere.", "The crystals have begun to react or mix, and the values include that. These atoms have lost at least half of their shortest bonds to their own crystal, and are bonded to the other: 1 S of CuSbS₂ (from Sb to Nd)."]}, "run_times": ["structure search with the learned potential PET-MAD and D3 (208 atoms): 477 s on 16 vCPUs (AMD EPYC).", "r²SCAN+rVV10 potentials and edges of a bulk crystal in our DFT code (16 atoms): 7 s on 16 vCPUs (AMD EPYC).", "HSE06 band edges of a bulk crystal in our DFT code (16 atoms): 11 s on 16 vCPUs (AMD EPYC).", "r²SCAN+rVV10 relaxation of a slab in our DFT code, 7 runs (48 to 208 atoms): 299 to 4,299 s each on 16 vCPUs (Intel Xeon).", "r²SCAN+rVV10 single point of a slab in our DFT code, 2 runs (208 atoms): 542 to 1,806 s each on 60 vCPUs (Intel Xeon).", "r²SCAN+rVV10 single point of a slab in our DFT code, 3 runs (48 to 160 atoms): 94 to 504 s each on 16 vCPUs (Intel Xeon)."]}